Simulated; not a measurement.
{"series": "Adsorption of OHx on a free sheet of graphene", "what_changes": "the number of H", "about": "These values are gathered from the members' own records, and the series may have further members that aren't given here. A pair of members is compared in the methods that have both. The methods disagree on it if two put it in opposite orders, each by more than any stated margin, and it's otherwise too close to tell if one is within that margin. Signs are counted likewise. A percentage is null where the mean size is within the margin. Agreement between methods doesn't show that they're right.", "quantities": [{"quantity": "adsorption energy, in eV", "methods_and_checks": ["Plane-wave PAW DFT, with one adsorbate in a periodic slab's cell. A learned potential proposed the poses, r²SCAN+rVV10 relaxed the best, and the other functionals took its lowest structure, which they relaxed again on metals and left as it was elsewhere, so another form may be lower in them. Each value is for the lowest structure found in which the adsorbate stays whole, counted from the clean slab and the free adsorbate, and is negative for binding. A member that reacted in every start, or in effect in its lowest structure, is missing. Reactions weren't searched for and no barrier was calculated, so a member with no remark on a lower product may be only metastable too. Members can also differ in their cell, as each one's coverage shows, and unlike surfaces in their slab's thickness and in how fully they're ended."], "members": [{"member": "O", "note": "0.8 per nm²; O bonded to the surface's C at 1.45 Å; its class is unchecked against measurements", "r²SCAN+rVV10": -1.77, "rev-vdW-DF2": -2.14, "RPBE-D3": -1.78}, {"member": "OH", "note": "0.8 per nm²; O bonded to the surface's C at 1.49 Å; its class is unchecked against measurements", "r²SCAN+rVV10": -0.58, "rev-vdW-DF2": -0.86, "RPBE-D3": -0.59}, {"member": "H2O", "note": "0.8 per nm²; no bond to the surface", "r²SCAN+rVV10": -0.13, "rev-vdW-DF2": -0.11, "RPBE-D3": -0.13}], "agreement": {"margin": 0.05, "all methods": {"on_each_member's_sign": {"agree": 3, "disagree": 0}, "on_each_pair's_order": {"agree": 3, "disagree": 0}}, "rev-vdW-DF2 against r²SCAN+rVV10": {"on_each_member's_sign": {"agree": 3, "disagree": 0}, "on_each_pair's_order": {"agree": 3, "disagree": 0}, "mean_difference": -0.21, "mean_absolute_difference_as_percent_of_the_mean_size": 27.0, "mean_absolute_difference_in_changes_between_members_as_percent_of_their_mean_size": 23.8}, "RPBE-D3 against r²SCAN+rVV10": {"on_each_member's_sign": {"agree": 3, "disagree": 0}, "on_each_pair's_order": {"agree": 3, "disagree": 0}, "mean_difference": -0.00667, "mean_absolute_difference_as_percent_of_the_mean_size": 0.8, "mean_absolute_difference_in_changes_between_members_as_percent_of_their_mean_size": 0.6}}}]}